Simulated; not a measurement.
{"material": "Fm-3m GeTe(110) on I4/mmm Pr₂O₂Te(103)", "family": "junctions of semiconductors and insulators", "design": {"substrate": "Pr2O2Te", "film": "GeTe Fm-3m", "fit": 1}, "method": "One abrupt interface between two stoichiometric slabs in vacuum, at 0 K, with the film strained to the substrate. Indices are on the axes of each space group's standard setting. Each crystal was relaxed beforehand in r²SCAN+rVV10 in VASP. The learned potential PET-MAD ranked its faces and endings, and with D3 chose the arrangement, and but for magnetic metals and some other magnets set the film's thinning and inner displacements and each slab's far face, which DFT holds as they are. r²SCAN+rVV10 in our DFT code (PAW, 480 eV, dipole correction) relaxed up to 6 Å on each side of the interface, and the same atoms of each slab alone, for up to three pairs of endings. The values are those of the pair with the highest work of separation less the cost of its two cuts, which is the potential's less what the bare slabs gain in DFT. Band edges are those of the unstrained bulk crystals in HSE06, plus any spin–orbit shift from r²SCAN in VASP, lined up by the atoms' potentials in each slab's middle, and followed to the interface along any field there.", "check_against_measurements": {"summary": "The valence offsets were compared with published measurements on 103 pairs, whatever face was measured, and the conduction offsets on 40, many of them derived from measured gaps. They were 0.91 and 0.93 eV off (root mean square). Half of the valence offsets were within 0.38 eV, but 19 missed by over 1 eV, and the worst by 3.9 eV. Sorted afterwards, those with a face that is said to be made neutral by a partly filled plane, or with a warning of a field, did no better than predicting no change, and those with a gap of over 6 eV were about 1.2 eV off. The work and the dipole are unchecked. About a fifth of the library was added after this comparison: most of its magnets, ordered alloys and semimetals, every crystal of over 24 atoms, and those with Pr, Nd or a noble gas.", "properties": {"valence offset": {"bar": "missed, with a mean error in a change of 0.92 eV, against a bar of 0.35 and 1.76 for predicting no change", "least_change_taken_as_resolved": "0.95 eV"}, "conduction offset": {"bar": "missed, with a mean error in a change of 0.70 eV, against a bar of 0.35 and 1.42 for predicting no change", "least_change_taken_as_resolved": "0.95 eV"}}}, "known_limit": "Our DFT code often warns that a k-mesh, which is shifted off Γ, lacks the crystal's symmetry. For 107 bulk crystals with that warning, the HSE06 gaps were within 0.1 eV of VASP's. Its effect on the slabs is untested.", "warnings": ["Spin–orbit coupling may close or invert GeTe's gap, which these edges don't allow for, so they may be out by a few tenths of an eV.", "The 4f electrons of Pr are held in the core, as for a trivalent atom, by pslibrary's PAW files with an added f projector that was set by agreement with VASP.", "In real Pr₂O₂Te, 4f levels can lie inside this gap, which may then be narrower, and neither code has them.", "Nothing tests how far the two crystals would react in time, or whether this interface could be grown. Other faces, endings or oxygen contents can give very different values."], "substrate": {"formula": "Pr2O2Te", "space_group": "I4/mmm", "lattice_lengths_A": [4.078, 4.078, 12.969], "face": "(103)", "cells_in_the_ending": 1, "outer_planes_before_relaxing": "O, Pr₂Te at 0.7 Å, O at 1.5 Å, O at 3.0 Å", "on_the_relaxed_bare_face": "each element's outermost atom lies at a depth of 0.0 Å for O, 0.7 Å for Te and 0.7 Å for Pr", "hse06_gap_eV": 2.25, "r2scan_rvv10_gap_without_spin_orbit_coupling_eV": 2.06, "spin_orbit_coupling_included": true, "bare_ionisation_energy_eV": 4.48, "bare_electron_affinity_eV": 2.23}, "film": {"formula": "GeTe", "space_group": "Fm-3m", "lattice_lengths_A": [5.945, 5.945, 5.945], "face": "(110)", "cells_in_the_ending": 1, "outer_planes_before_relaxing": "GeTe, GeTe at 2.1 Å", "on_the_relaxed_bare_face": "each element's outermost atom lies at a depth of 0.0 Å for Te and 0.3 Å for Ge", "note": "The lattice lengths are the unstrained crystal's, and the bare levels the strained film's.", "hse06_gap_eV": 0.28, "r2scan_rvv10_gap_without_spin_orbit_coupling_eV": 0.12, "spin_orbit_coupling_included": true, "bare_ionisation_energy_eV": 4.53, "bare_electron_affinity_eV": 4.25}, "fit": "3 cells of GeTe(110) on 2 of Pr₂O₂Te(103), with [1-10] along [010], in 72.7 Å² and 136 atoms; the film is strained by +0.0% and −3.0% in the plane and +1.8% along its normal", "values": {"valence_offset_eV": 0.58, "conduction_offset_eV": -1.39, "work_of_separation_J_per_m2": 0.5, "shortest_distance_across_A": 2.84, "interface_dipole_eV": 0.63, "alignment": "straddling (type I), with the lower conduction edge in GeTe and the higher valence edge in GeTe"}, "standard_errors": {}, "definitions": {"valence_offset_eV": "The film's valence edge less the substrate's.", "conduction_offset_eV": "The film's conduction edge less the substrate's.", "work_of_separation_J_per_m2": "The energy to part the interface into two relaxed slabs, with the film still strained.", "shortest_distance_across_A": "The shortest distance between an atom of the substrate and one of the film.", "interface_dipole_eV": "How far joining raises the film's levels against the substrate's, from where a common vacuum level puts them."}, "search": ["the learned potential PET-MAD, with D3's dispersion, relaxed 32 placings, and has a work of separation of 0.57 J/m² for this one", "Pr₂O₂Te ends, before relaxing and in one cell of its face, in O, Pr₂Te at 0.7 Å, O at 1.5 Å, O at 3.0 Å", "GeTe ends, before relaxing and in one cell of its face, in GeTe, GeTe at 2.1 Å", "the potential has no spin, and was given La in place of Pr"], "other_endings": [], "bonding": "shortest distance across 2.84 Å (Ge–O, the film's atom first); contacts within 1.17 times their covalent radii and 0.7 Å of both atoms' shortest: Ge–Te 1.4 per nm² at 2.98 Å, Ge–Pr 1.4 per nm² at 3.34 Å, Te–Pr 6.9 per nm² at 3.49–3.96 Å", "structure": {"cell_A": [[4.078, 0.0, 0.0], [0.0, 17.83, 0.0], [0.0, 0.0, 57.6]], "symbols": "O Pr Te Pr O O Pr Te Pr O O Pr Te Pr O O Pr Te Pr O O Pr Te Pr O O Pr Te Pr O O Pr Te Pr O O Pr Te Pr O O Pr Te Pr O O Pr Te Pr O O Pr Te Pr O O Pr Te Pr O O Pr Te Pr O O Pr Te Pr O Ge Te Ge Te Ge Te Ge Te Ge Te Ge Te Ge Te Ge Te Ge Te Ge Te Ge Te Ge Te Ge Te Ge Te Ge Te Ge Te Ge Te Ge Te Ge Te Ge Te Ge Te Ge Te Ge Te Ge Te Ge Te Ge Te Ge Te Ge Te Ge Te Ge Te Ge Te Ge Te Ge Te", "substrate_atoms": 70, "positions_from_the_learned_potential_A": [[2.04, 4.01, 7.23], [2.04, 1.74, 7.92], [2.03, 7.85, 7.91], [4.07, 4.88, 7.94], [4.08, 2.65, 8.67], [2.04, 1.31, 10.19], [4.08, 7.92, 10.8], [2.04, 5.05, 10.87], [4.08, 2.17, 11.03], [2.04, 8.82, 11.66], [4.08, 7.44, 13.16], [4.08, 5.18, 13.83], [2.04, 2.28, 13.9], [2.04, 8.3, 13.97], [2.04, 6.04, 14.64], [4.08, 4.64, 16.13], [4.08, 2.38, 16.8], [4.08, 8.4, 16.87], [2.04, 5.5, 16.94], [2.04, 3.24, 17.61], [4.08, 1.84, 19.09], [2.04, 8.5, 19.76], [4.08, 5.6, 19.83], [2.04, 2.7, 19.9], [2.04, 0.44, 20.58], [2.04, 7.97, 22.07], [2.05, 5.73, 22.77], [0.0, 2.81, 22.87], [0.0, 8.88, 22.91], [0.01, 6.6, 23.57], [2.07, 5.3, 25.12], [2.07, 3.05, 25.84], [0.01, 17.81, 25.86], [0.01, 6.21, 25.92], [0.04, 3.91, 26.38], [0.0, 12.92, 7.23], [4.08, 10.66, 7.92], [4.07, 16.77, 7.91], [2.03, 13.79, 7.94], [2.04, 11.56, 8.67], [0.0, 10.22, 10.19], [2.04, 16.83, 10.8], [0.0, 13.97, 10.87], [2.04, 11.08, 11.03], [4.08, 17.73, 11.66], [2.04, 16.35, 13.16], [2.04, 14.09, 13.83], [4.08, 11.19, 13.9], [0.0, 17.21, 13.97], [4.08, 14.95, 14.64], [2.04, 13.55, 16.13], [2.04, 11.29, 16.8], [2.04, 17.31, 16.87], [0.0, 14.41, 16.94], [4.08, 12.15, 17.61], [2.04, 10.75, 19.09], [4.08, 17.41, 19.76], [2.04, 14.51, 19.83], [0.0, 11.61, 19.9], [4.08, 9.36, 20.58], [4.08, 16.9, 22.08], [4.06, 14.62, 22.75], [2.03, 11.75, 22.78], [2.03, 17.76, 22.93], [2.03, 15.5, 23.57], [4.06, 14.13, 25.04], [4.05, 11.87, 25.77], [2.02, 8.99, 25.74], [2.01, 14.95, 25.9], [2.01, 12.7, 26.37], [3.91, 17.25, 50.1], [3.9, 14.03, 50.37], [1.87, 14.18, 48.45], [1.87, 17.02, 48.23], [3.9, 17.28, 45.9], [3.9, 14.07, 45.98], [1.86, 14.12, 43.92], [1.86, 17.09, 43.92], [3.9, 17.09, 41.78], [3.9, 14.12, 41.78], [1.86, 14.12, 39.64], [1.86, 17.09, 39.64], [3.9, 17.09, 37.5], [3.9, 14.12, 37.5], [1.86, 14.12, 35.36], [1.86, 17.09, 35.36], [3.92, 16.95, 33.26], [3.92, 14.21, 33.17], [1.92, 14.16, 30.85], [1.87, 17.21, 31.06], [3.94, 17.09, 28.93], [3.96, 14.35, 28.82], [3.91, 11.3, 50.1], [3.9, 8.08, 50.37], [1.87, 8.24, 48.45], [1.87, 11.07, 48.23], [3.9, 11.34, 45.9], [3.9, 8.12, 45.98], [1.86, 8.18, 43.92], [1.86, 11.15, 43.92], [3.9, 11.15, 41.78], [3.9, 8.18, 41.78], [1.86, 8.18, 39.64], [1.86, 11.15, 39.64], [3.9, 11.15, 37.5], [3.9, 8.18, 37.5], [1.86, 8.18, 35.36], [1.86, 11.15, 35.36], [3.9, 10.98, 33.38], [3.92, 8.24, 33.31], [1.89, 8.13, 30.94], [1.9, 11.27, 30.77], [3.94, 10.93, 28.97], [3.94, 8.24, 29.02], [3.91, 5.36, 50.1], [3.9, 2.14, 50.37], [1.87, 2.29, 48.45], [1.87, 5.13, 48.23], [3.9, 5.39, 45.9], [3.9, 2.18, 45.98], [1.86, 2.24, 43.92], [1.86, 5.21, 43.92], [3.9, 5.21, 41.78], [3.9, 2.24, 41.78], [1.86, 2.24, 39.64], [1.86, 5.21, 39.64], [3.9, 5.21, 37.5], [3.9, 2.24, 37.5], [1.86, 2.24, 35.36], [1.86, 5.21, 35.36], [3.89, 5.07, 33.39], [3.87, 2.31, 33.31], [1.87, 2.17, 31.08], [1.85, 5.32, 31.08], [3.88, 5.02, 29.22], [3.84, 2.37, 29.12]], "relaxed_positions_A": [[2.04, 4.01, 7.23], [2.04, 1.74, 7.92], [2.03, 7.85, 7.91], [4.07, 4.88, 7.94], [4.08, 2.65, 8.67], [2.04, 1.31, 10.19], [4.08, 7.92, 10.8], [2.04, 5.05, 10.87], [4.08, 2.17, 11.03], [2.04, 8.82, 11.66], [4.08, 7.44, 13.16], [4.08, 5.18, 13.83], [2.04, 2.28, 13.9], [2.04, 8.3, 13.97], [2.04, 6.04, 14.64], [4.08, 4.64, 16.13], [4.08, 2.38, 16.8], [4.08, 8.4, 16.87], [2.04, 5.5, 16.94], [2.04, 3.24, 17.61], [4.08, 1.84, 19.09], [2.04, 8.5, 19.76], [4.08, 5.6, 19.83], [2.04, 2.7, 19.9], [2.04, 0.44, 20.58], [2.06, 7.94, 22.05], [2.1, 5.71, 22.74], [0.04, 2.77, 22.92], [0.02, 8.84, 22.87], [0.06, 6.56, 23.53], [2.14, 5.27, 25.09], [2.18, 3.05, 25.81], [0.14, 17.77, 25.94], [0.09, 6.19, 25.83], [0.16, 3.92, 26.48], [0.0, 12.92, 7.23], [4.08, 10.66, 7.92], [4.07, 16.77, 7.91], [2.03, 13.79, 7.94], [2.04, 11.56, 8.67], [0.0, 10.22, 10.19], [2.04, 16.83, 10.8], [0.0, 13.97, 10.87], [2.04, 11.08, 11.03], [4.08, 17.73, 11.66], [2.04, 16.35, 13.16], [2.04, 14.09, 13.83], [4.08, 11.19, 13.9], [0.0, 17.21, 13.97], [4.08, 14.95, 14.64], [2.04, 13.55, 16.13], [2.04, 11.29, 16.8], [2.04, 17.31, 16.87], [0.0, 14.41, 16.94], [4.08, 12.15, 17.61], [2.04, 10.75, 19.09], [4.08, 17.41, 19.76], [2.04, 14.51, 19.83], [0.0, 11.61, 19.9], [4.08, 9.36, 20.58], [4.08, 16.89, 22.07], [4.07, 14.6, 22.7], [2.04, 11.73, 22.76], [2.04, 17.72, 22.89], [2.04, 15.46, 23.53], [4.06, 14.05, 24.98], [4.04, 11.8, 25.67], [2.03, 8.97, 25.67], [2.02, 14.85, 25.81], [2.0, 12.61, 26.38], [3.73, 17.32, 49.98], [3.72, 14.1, 50.26], [1.69, 14.26, 48.34], [1.69, 17.09, 48.11], [3.73, 17.36, 45.79], [3.73, 14.14, 45.86], [1.68, 14.2, 43.8], [1.68, 17.17, 43.8], [3.72, 17.17, 41.66], [3.72, 14.2, 41.66], [1.68, 14.2, 39.52], [1.68, 17.17, 39.52], [3.72, 17.17, 37.38], [3.72, 14.2, 37.38], [1.68, 14.2, 35.24], [1.68, 17.17, 35.24], [3.79, 16.94, 33.12], [3.77, 14.19, 33.09], [1.83, 14.13, 30.71], [1.7, 17.16, 30.94], [3.83, 17.07, 28.82], [3.86, 14.32, 28.73], [3.73, 11.38, 49.98], [3.72, 8.16, 50.26], [1.69, 8.31, 48.34], [1.69, 11.15, 48.11], [3.73, 11.42, 45.79], [3.73, 8.2, 45.86], [1.68, 8.26, 43.8], [1.68, 11.23, 43.8], [3.72, 11.23, 41.66], [3.72, 8.26, 41.66], [1.68, 8.26, 39.52], [1.68, 11.23, 39.52], [3.72, 11.23, 37.38], [3.72, 8.26, 37.38], [1.68, 8.26, 35.24], [1.68, 11.23, 35.24], [3.73, 11.0, 33.26], [3.76, 8.26, 33.18], [1.74, 8.08, 30.82], [1.78, 11.23, 30.7], [3.82, 10.85, 28.86], [3.81, 8.14, 28.91], [3.73, 5.44, 49.98], [3.72, 2.22, 50.26], [1.69, 2.37, 48.34], [1.69, 5.21, 48.11], [3.73, 5.47, 45.79], [3.73, 2.26, 45.86], [1.68, 2.31, 43.8], [1.68, 5.28, 43.8], [3.72, 5.28, 41.66], [3.72, 2.31, 41.66], [1.68, 2.31, 39.52], [1.68, 5.28, 39.52], [3.72, 5.28, 37.38], [3.72, 2.31, 37.38], [1.68, 2.31, 35.24], [1.68, 5.28, 35.24], [3.71, 5.08, 33.26], [3.64, 2.32, 33.2], [1.68, 2.12, 30.99], [1.65, 5.25, 30.97], [3.68, 4.9, 29.09], [3.55, 2.25, 29.02]], "largest_force_eV_per_A": 0.067}, "run_times": ["structure search with the learned potential PET-MAD and D3 (136 atoms): 221 s on 16 vCPUs (AMD EPYC).", "r²SCAN+rVV10 potentials and edges of a bulk crystal in our DFT code, 2 runs (2 to 5 atoms): 3 to 6 s each on 16 vCPUs (AMD EPYC).", "HSE06 band edges of a bulk crystal in our DFT code (5 atoms): 37 s on 16 vCPUs (Intel Xeon).", "HSE06 band edges of a bulk crystal in our DFT code (2 atoms): 5 s on 16 vCPUs (AMD EPYC).", "r²SCAN+rVV10 relaxation of a slab in our DFT code, 3 runs (66 to 136 atoms): 107 to 2,867 s each on 16 vCPUs (AMD EPYC, Intel Xeon).", "r²SCAN+rVV10 single point of a slab in our DFT code, 3 runs (66 to 136 atoms): 68 to 422 s each on 16 vCPUs (AMD EPYC)."]}